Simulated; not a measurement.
{"property": "nucleation of a metal on a surface: a small cluster, flat against heaped", "metal": "W", "atoms": 3, "substrate": "monolayer WSe₂", "series": ["W clusters on monolayer WSe₂, by the number of atoms", "Clusters of 3 atoms on monolayer WSe₂, by the metal", "Clusters of 3 W atoms, by the substrate"], "slab": "It's one free-standing layer. Its cell has 48 atoms.", "method": "Plane-wave PAW DFT, with a dipole correction, a 2×2 k-mesh and 0.03 eV of Gaussian smearing, from which the energies are extrapolated to none. r²SCAN+rVV10 (cutoff 450 eV) chose the structures. PBEsol (420 eV) and rev-vdW-DF2 (420 eV) relaxed those again wherever they give a value, with no wider search. Each of these has its own lattice constant. In the DFT code each final energy had a search for lower electronic states with collinear spins, which doesn't try every magnetic order. There is no spin–orbit, zero-point or thermal term, and no vibrations were calculated. The free atom is in each method's lowest state, which needn't be the real atom's.", "search": "The learned potentials PET-MAD-S v1.6.0 and PET-OMat-S v1.0.0 (with D3) and a third one relaxed 370 random, grown and altered starts, and any that split or came within 4.3 Å of its periodic image was dropped. r²SCAN+rVV10 at 450 eV on a 1×1 k-mesh shifted off Γ began to relax 15 of their low structures, and went on with 6, of which 3 had the full settings. A potential also chose some of the relaxations' steps, but every structure here ends on DFT's own forces (at most 0.06 eV/Å, or 0.08 in the other relaxed methods).", "definitions": "A cluster is heaped if an atom sits on top of others, or stands over 1.2 Å above one and clearly further from the slab, so an upright one counts. Any other is called flat, and can be tilted, puckered or even three-dimensional. Either may be a saddle. One under which a bond of the slab has parted counts apart, as reacted. Reactions, alloying and defects weren't searched for. But for their difference, the energies are of the lower of flat and heaped, and a positive binding is a gain.", "known_errors": "This method missed our own marks against measurements. In r²SCAN+rVV10, dimers' binding on metals had a median error of 47% (0.09 eV; always guessing the measured median gives 34%), too strong in 6 of 14, with the right sign in 10 of 11 changes over 0.1 eV. Lone atoms' binding, nearly all on metals, had a median error of 26% (0.53 eV; always guessing the measured median gives 15%), too strong in 21 of 26, with the right sign in 48 of 62 changes over 0.1 eV. Whether the flat cluster of six is the lower gave the observed wetting in 50 of 59 pairs, and wrongly said 'wets' in 9 and 'does not wet' in 0, while guessing that metals alone are wetted gets 50. No nitride, silica or passivated face was among these. A search of twice the effort from another seed, on 25 random pairs of this sort, ended over 0.1 eV lower for 8 of 129 structures and as much higher for 1 (by at most 1.2 eV, or 11% of that one's binding against free atoms). It found 6 forms that the first hadn't, and missed 3. With a denser mesh (and a metal one layer thicker) or a wider sheet, the binding per atom of 12 clusters of four against free atoms moved by at most 0.09 eV (2%). Heaped less flat moved by at most 0.11 eV (10% of its mean size), but for one case whose new search missed the lowest heap, by 2.0 eV.", "doubts": ["Some of these results are doubtful; see the notes after them."], "energies_eV": {"heaped less flat, for the whole cluster (positive if flat is lower)": {"r²SCAN+rVV10": 0.09, "PBEsol": 0.01, "rev-vdW-DF2": 0.14}, "binding per atom, against lone adatoms": {"r²SCAN+rVV10": 2.36}, "binding of the last atom, against a lone adatom": {"r²SCAN+rVV10": 4.06}, "energy per atom over the bulk metal": {"r²SCAN+rVV10": 4.81, "PBEsol": 4.69, "rev-vdW-DF2": 4.44}, "binding per atom, against free atoms": {"r²SCAN+rVV10": 3.54, "PBEsol": 4.46, "rev-vdW-DF2": 4.29}}, "agreement_on_the_sign": {"heaped less flat, for the whole cluster (positive if flat is lower)": "too close to tell, as a value is within 0.05 eV of zero", "binding per atom, against lone adatoms": "all 3 methods agree"}, "structures_in_r²SCAN+rVV10": {"surface_cell_ang": [[13.2, 0.0], [6.6, 11.43]], "flat": {"shape": "planar", "raised_atoms": 0, "distances_between_neighbours_ang": [2.28, 2.28, 2.28], "each_atom's_nearest_in_the_slab_ang": ["Se 2.61", "Se 2.61", "Se 2.61"], "heights_over_the_clean_slab's_highest_atom_but_H_ang": [2.54, 2.54, 2.54], "largest_move_of_a_slab_atom_but_H_ang": 0.03, "bader_charge_e": 0.58, "atoms'_Hirshfeld_moments_muB": [0.5, 0.5, 0.5], "moment_of_the_cell_muB": 2.0, "highest_filled_and_lowest_empty_level_on_the_mesh_from_the_vacuum_eV": [-4.12, -3.72], "binding_within_the_cluster_lifted_off_and_frozen_eV": 8.17, "binding_of_that_frozen_cluster_to_the_slab_eV": 2.45, "distance_to_its_periodic_image_ang": 10.9, "atoms_from_its_middle_ang": ["W 1.14 0.66 0.00", "W -1.14 0.65 0.00", "W 0.01 -1.32 0.00"], "nearest_slab_atoms_ang": ["Se 1.66 0.95 -2.55", "Se -1.65 0.95 -2.55", "Se 0.00 -1.91 -2.55"]}, "heaped": {"shape": "planar", "raised_atoms": 1, "distances_between_neighbours_ang": [2.2, 2.4, 2.41], "each_atom's_nearest_in_the_slab_ang": ["Se 3.71", "Se 2.82, Se 2.88", "Se 2.49, Se 2.52, Se 2.66"], "heights_over_the_clean_slab's_highest_atom_but_H_ang": [3.59, 2.35, 1.64], "largest_move_of_a_slab_atom_but_H_ang": 0.13, "bader_charge_e": 0.71, "atoms'_Hirshfeld_moments_muB": [1.0, -0.6, 0.8], "moment_of_the_cell_muB": 2.0, "highest_filled_and_lowest_empty_level_on_the_mesh_from_the_vacuum_eV": [-4.01, -3.55], "binding_within_the_cluster_lifted_off_and_frozen_eV": 7.88, "binding_of_that_frozen_cluster_to_the_slab_eV": 2.65, "distance_to_its_periodic_image_ang": 11.0, "atoms_from_its_middle_ang": ["W 0.76 0.11 1.07", "W -0.81 1.01 -0.18", "W 0.05 -1.11 -0.89"], "nearest_slab_atoms_ang": ["Se 1.79 -0.30 -2.48", "Se -1.72 -0.31 -2.50", "Se 0.02 -3.25 -2.47", "Se 0.02 2.50 -2.50", "W 0.03 -1.29 -4.15"]}}, "lone_adatom": {"binding_against_the_free_atom_eV": {"r²SCAN+rVV10": 1.18}, "in_r²SCAN+rVV10": {"each_atom's_nearest_in_the_slab_ang": ["Se 2.58, Se 2.58, Se 2.58"], "heights_over_the_clean_slab's_highest_atom_but_H_ang": [1.69], "largest_move_of_a_slab_atom_but_H_ang": 0.11, "bader_charge_e": 0.42, "atoms'_Hirshfeld_moments_muB": [4.3], "moment_of_the_cell_muB": 6.0, "highest_filled_and_lowest_empty_level_on_the_mesh_from_the_vacuum_eV": [-4.69, -3.78]}}, "free_atom's_unpaired_electrons": {"r²SCAN+rVV10": 6.0, "PBEsol": 6.0, "rev-vdW-DF2": 6.0, "HSE06+D3(BJ)": 6.0}, "bulk_metal_cohesive_energy_eV": {"r²SCAN+rVV10": 8.35, "PBEsol": 9.14, "rev-vdW-DF2": 8.73}, "clean_slab_in_r²SCAN+rVV10": {"band_edges_from_the_vacuum_on_a_3x3_mesh_through_Gamma_eV": [-5.35, -3.64]}, "other_runs": "Those of the lone adatom, the clean slab and the other references are in this pair's record of two atoms, and each smaller cluster's in its own.", "notes_on_the_results": {"doubts": ["With 1 and 2 W a reacted structure lies lower in r²SCAN+rVV10, so the intact ones that the energies use are only metastable."]}, "run_times": ["relaxations with a learned potential, and not DFT, 4 runs (51 atoms): 1 to 13 s each on one shared H100.", "search for a cluster's structures on the learned potential PET-MAD-S v1.6.0 (51 atoms): 239 s on 8 vCPUs (AMD EPYC).", "search for a cluster's structures on the learned potential PET-OMat-S v1.0.0 (51 atoms): 187 s on 8 vCPUs (Intel Xeon).", "r²SCAN+rVV10 points of a first look at a cluster, in the DFT code, 5 runs (51 atoms): 170 to 257 s each on 8 vCPUs (AMD EPYC).", "r²SCAN+rVV10 points of a first look at a cluster (first steps chosen on PET-MAD-S v1.6.0, corrected to them), in the DFT code, 3 runs (51 atoms): 197 to 502 s each on 8 vCPUs (AMD EPYC).", "r²SCAN+rVV10 points of a first look at a cluster (first steps chosen on PET-OMat-S v1.0.0, corrected to them), in the DFT code, 7 runs (51 atoms): 156 to 345 s each on 8 vCPUs (AMD EPYC).", "r²SCAN+rVV10 points that relax a cluster (first steps chosen on PET-MAD-S v1.6.0, corrected to them), in the DFT code, 3 runs (51 atoms): 56 to 543 s each on 8 vCPUs (AMD EPYC).", "r²SCAN+rVV10 points that relax a cluster, in the DFT code, 2 runs (51 atoms): 224 to 236 s each on 8 vCPUs (AMD EPYC, Intel Xeon).", "r²SCAN+rVV10 points that relax a cluster (first steps chosen on PET-OMat-S v1.0.0, corrected to them), in the DFT code (51 atoms): 620 s on 8 vCPUs (AMD EPYC).", "r²SCAN+rVV10 points that relax a cluster, with the search for lower states (first steps chosen on PET-MAD-S v1.6.0, corrected to them), in the DFT code, 2 runs (51 atoms): 363 to 388 s each on 16 vCPUs (AMD EPYC).", "r²SCAN+rVV10 points that relax a cluster, with the search for lower states (first steps chosen on PET-OMat-S v1.0.0, corrected to them), in the DFT code (51 atoms): 380 s on 16 vCPUs (AMD EPYC).", "PBEsol points that relax a cluster, with the search for lower states (first steps chosen on PET-MAD-S v1.6.0, corrected to them), in the DFT code (51 atoms): 163 s on 16 vCPUs (AMD EPYC).", "rev-vdW-DF2 points that relax a cluster, with the search for lower states (first steps chosen on PET-MAD-S v1.6.0, corrected to them), in the DFT code (51 atoms): 204 s on 16 vCPUs (AMD EPYC).", "r²SCAN+rVV10 single points of a cluster lifted off its slab, with the search for lower states, in the DFT code, 2 runs (3 atoms): 52 to 107 s each on 8 vCPUs (AMD EPYC).", "PBEsol points that relax a cluster, with the search for lower states (first steps chosen on PET-OMat-S v1.0.0, corrected to them), in the DFT code (51 atoms): 363 s on 16 vCPUs (AMD EPYC).", "rev-vdW-DF2 points that relax a cluster, with the search for lower states (first steps chosen on PET-OMat-S v1.0.0, corrected to them), in the DFT code (51 atoms): 284 s on 16 vCPUs (AMD EPYC)."]}